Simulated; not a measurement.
{"property": "how strain changes a point defect's energies", "host": "bixbyite Sc2O3", "formula": "Sc2O3", "defect": "Zr on a site of Sc paired with Zr on a site of Sc", "symbol": "Zr_Sc–Zr_Sc", "method": "Plane-wave PAW DFT, in a supercell of 160 sites with one k-point away from Γ, Gaussian smearing of 0.01 eV and no symmetry, at 0 K and without vibrations, dispersion or spin–orbit coupling. Each charge starts from its own lowest site, structure and spin, which a search of many sites, rebonded shapes and random moves had found in r²SCAN and HSE06, without strain and with an older build. HSE06 relaxed the atoms to 0.005 eV/Å without strain, and to 0.01 at each strain of the series. DD-r²SCAN and r²SCAN each moved the atoms again, without strain. Each method has its own lattice and elastic constants, and its cutoff's middle is 510 eV in HSE06, 570 eV in DD-r²SCAN and 570 eV in r²SCAN. DD-r²SCAN is a dielectric-dependent global hybrid on r²SCAN, whose 23.5% of exact exchange is the inverse of r²SCAN's optical permittivity. Each relaxed cell was searched for lower electronic states, with an open shell's net spin held. A strained one starts from the unstrained structure and magnetic order, so another form may come lower under strain. Dipoles come from the stress less the perfect supercell's, averaged over the defect's own symmetry. Charged formation energies have Kumagai and Oba's correction, with r²SCAN's static permittivity and its slope in the strain. Their dipoles take the band edge's own slope, in place of the program's estimated offset.", "known_error": "Against measurements, and as a share of their mean size, HSE06 missed the volumes of 12 dopants in Si, Ge, GaAs and diamond by 20% on average, the pressure shifts of 16 levels in Si, Ge, GaAs and InP by 19%, and the traceless dipoles of 6 defects in Si and diamond by 26%, with every clear sign right. Most of those levels' shifts are largely the band's own. No other host was checked, and so no oxide or nitride.", "definitions": "Strain and stress are positive in tension. The conventional cell's a lies along x and its b in the plane of x and y, and tensors are listed as xx, yy, zz, yz, xz and xy. The elastic dipole is minus the formation energy's slope in the strain, with the atoms' chemical potentials fixed. The relaxation volume is that energy's slope in the pressure, where 1 Å³ is 6.24 meV/GPa. It's the crystal's change of volume at a fixed number of sites. An atom's listed neighbours are only its nearest, and may leave out bonds that are over about a tenth longer. A charged defect's values depend on where its electrons go, and have the Fermi level tied to the valence band's top unless they name the conduction band. Where a strain splits either edge, dipoles and slopes take its mean, while the series takes the highest valence state and the lowest conduction one. Under biaxial strain the crystal is a film on the named plane with a free face, and under uniaxial stress a bar along the named direction with free sides, both by linear elasticity. Slopes are for the printed orientation under each equivalent plane or direction. The series takes at each sign the one that lowers the energy most, as if the defect could turn. Each charge is oriented and turned by itself, so the difference of two charges' printed slopes needn't be a level's. The values hold only for the printed form and its copies under the host's symmetry. Any form on an unlike site or along an unlike bond wasn't strained, though it can lie close in energy and have slopes of the other sign.", "notes": ["At the charge +2: In the search this pair lay above its separated parts at every Fermi level, so it isn't bound, and would last only while they can't move.", "By the search it can also take the charge -2, at which it wasn't strained.", "All the methods share a supercell and k-point that needn't have the host's symmetry. Where an unpaired electron has nearly equal orbitals to choose from, that can pick one or turn the dipole."], "host_crystal": {"space_group": "Ia-3", "a_b_c_Å": {"HSE06": [9.825, 9.825, 9.825], "DD-r²SCAN": [9.799, 9.799, 9.799], "r²SCAN": [9.834, 9.834, 9.834]}, "volume_per_atom_Å3": {"HSE06": 11.85, "DD-r²SCAN": 11.76, "r²SCAN": 11.89}, "bulk_modulus_GPa": {"HSE06": 182, "DD-r²SCAN": 192, "r²SCAN": 182}, "elastic_constants_in_HSE06_GPa": {"C11": 292, "C12": 128, "C44": 95}, "band_gap_eV": {"HSE06": 5.71, "DD-r²SCAN": 6.73, "r²SCAN": 4.44}, "gap_under_pressure_meV_per_GPa": {"HSE06": 8.1, "DD-r²SCAN": 8.1, "r²SCAN": 8.3}, "dipole_to_add_per_unit_charge_for_the_conduction_band_in_HSE06_eV": [1.5, 1.5, 1.5, 0.0, 0.0, 0.0]}, "states": [{"charge": 2, "net_spin_μB": 0, "structure_in_HSE06": {"point_group_within_0.1_Å": "1", "in_words": "One Zr has 6 O at 2.06 to 2.13 Å, and lies on a site of Sc, which in the perfect crystal has 6 neighbours at a mean 2.12 Å. A second has the same distances.", "nearest_atoms_Å": ["Zr 1.24 1.43 0.19", "Zr -1.24 -1.43 -0.19", "O -2.28 -0.49 1.33", "O -2.72 -2.68 -0.88", "O 2.14 -0.11 1.22", "O 2.50 2.10 -1.32", "O -0.04 2.10 1.67", "O -0.17 -2.33 1.33", "O 0.28 -0.13 -0.87", "O 2.61 2.56 1.33", "O -2.38 -0.03 -1.33", "O -0.07 -2.79 -1.33", "O -0.15 2.54 -0.99"]}, "Bader_charges_and_volumes_in_HSE06": "Zr +2.69 e and 10.1 Å³; Zr +2.69 e and 10.2 Å³; the perfect host's O -1.43 e and 14.1 Å³; the perfect host's Sc +2.14 e and 8.4 Å³", "elastic_dipole_eV": {"HSE06": [4.7, 4.6, 4.9, 0.0, 0.1, -0.1], "DD-r²SCAN": [5.1, 4.9, 5.2, 0.0, 0.2, -0.1], "r²SCAN": [5.3, 5.2, 5.5, 0.0, 0.2, -0.1]}, "relaxation_volume_Å3": {"HSE06": 4.1, "DD-r²SCAN": 4.2, "r²SCAN": 4.7}, "relaxation_volume_with_the_Fermi_level_at_the_conduction_band_Å3": {"HSE06": 6.8, "DD-r²SCAN": 6.9, "r²SCAN": 7.4}, "slopes_of_the_formation_energy": {"meV_per_%_of_biaxial_strain": {"(0 0 1)": {"HSE06": -50, "DD-r²SCAN": -53, "r²SCAN": -56}, "(0 1 0)": {"HSE06": -56, "DD-r²SCAN": -59, "r²SCAN": -62}, "(1 0 0)": {"HSE06": -54, "DD-r²SCAN": -57, "r²SCAN": -59}}, "meV_per_%_of_strain_under_uniaxial_stress": {"[1 1 0]": {"HSE06": -18, "DD-r²SCAN": -19, "r²SCAN": -20}, "[1 -1 0], [1 0 -1], [0 1 -1]": {"HSE06": -20, "DD-r²SCAN": -21, "r²SCAN": -22}, "[1 0 1]": {"HSE06": -22, "DD-r²SCAN": -25, "r²SCAN": -25}, "[0 1 1]": {"HSE06": -21, "DD-r²SCAN": -22, "r²SCAN": -23}}}}, {"charge": 0, "net_spin_μB": 0, "structure_in_HSE06": {"point_group_within_0.1_Å": "1", "in_words": "One Zr has 6 O at 2.07 to 2.35 Å, and lies 0.25 Å from a site of Sc, which in the perfect crystal has 6 neighbours at a mean 2.12 Å. One Zr has 6 O at 2.07 to 2.32 Å, and lies 0.23 Å from a site of Sc, which in the perfect crystal has 6 neighbours at a mean 2.12 Å.", "nearest_atoms_Å": ["Zr 1.07 1.27 0.20", "Zr -1.07 -1.27 -0.20", "O -2.43 -0.63 1.22", "O -0.17 -2.46 1.23", "O 2.25 -0.17 1.11", "O -0.06 2.21 1.68", "O 0.43 -0.16 -1.18", "O -2.33 -0.05 -1.43", "O -0.17 2.49 -1.06", "O 2.58 2.49 1.24", "O -0.04 -2.79 -1.43", "O 2.51 2.04 -1.45", "O -2.73 -2.73 -0.98"]}, "Bader_charges_and_volumes_in_HSE06": "Zr +2.21 e and 12.8 Å³; Zr +2.24 e and 12.6 Å³", "elastic_dipole_eV": {"HSE06": [6.6, 6.2, 7.1, 1.2, -1.5, -0.1], "DD-r²SCAN": [7.1, 6.6, 7.6, 1.2, -1.5, -0.2], "r²SCAN": [7.1, 6.7, 7.6, 1.3, -1.5, -0.1]}, "relaxation_volume_Å3": {"HSE06": 5.8, "DD-r²SCAN": 5.9, "r²SCAN": 6.3}, "slopes_of_the_formation_energy": {"meV_per_%_of_biaxial_strain": {"(0 0 1)": {"HSE06": -66, "DD-r²SCAN": -69, "r²SCAN": -70}, "(0 1 0)": {"HSE06": -83, "DD-r²SCAN": -88, "r²SCAN": -87}, "(1 0 0)": {"HSE06": -75, "DD-r²SCAN": -79, "r²SCAN": -78}}, "meV_per_%_of_strain_under_uniaxial_stress": {"[1 1 0]": {"HSE06": -24, "DD-r²SCAN": -23, "r²SCAN": -26}, "[1 -1 0]": {"HSE06": -26, "DD-r²SCAN": -29, "r²SCAN": -28}, "[1 0 -1]": {"HSE06": -51, "DD-r²SCAN": -52, "r²SCAN": -52}, "[1 0 1]": {"HSE06": -13, "DD-r²SCAN": -15, "r²SCAN": -14}, "[0 1 -1]": {"HSE06": -14, "DD-r²SCAN": -16, "r²SCAN": -14}, "[0 1 1]": {"HSE06": -43, "DD-r²SCAN": -45, "r²SCAN": -45}}}}, {"charge": -1, "net_spin_μB": 1, "structure_in_HSE06": {"point_group_within_0.04_Å": "1", "in_words": "One Zr has 5 O at 2.05 to 2.27 Å and 1 O at 2.49 Å, and lies 0.34 Å from a site of Sc, which in the perfect crystal has 6 neighbours at a mean 2.12 Å. One Zr has 5 O at 2.06 to 2.26 Å and 1 O at 2.42 Å, and lies 0.30 Å from a site of Sc, which in the perfect crystal has 6 neighbours at a mean 2.12 Å. The largest moments, in μB, are 0.26 on Zr and 0.19 on Zr.", "nearest_atoms_Å": ["Zr 1.02 1.22 0.19", "Zr -1.02 -1.22 -0.19", "O -2.43 -0.65 1.19", "O 0.49 -0.16 -1.25", "O -0.06 2.21 1.69", "O -0.17 -2.53 1.20", "O 2.32 -0.17 1.08", "O -0.14 2.53 -1.11", "O -2.35 -0.09 -1.51", "O 2.58 2.48 1.21", "O -0.03 -2.80 -1.47", "O 2.54 2.05 -1.50", "O -2.76 -2.78 -1.05"]}, "Bader_charges_and_volumes_in_HSE06": "Zr +1.96 e and 13.9 Å³; Zr +2.08 e and 13.1 Å³", "elastic_dipole_eV": {"HSE06": [9.8, 9.4, 9.6, 1.7, -2.0, 0.3], "DD-r²SCAN": [10.3, 9.9, 10.1, 1.7, -2.1, 0.2], "r²SCAN": [10.1, 9.6, 9.9, 1.7, -1.9, 0.3]}, "relaxation_volume_Å3": {"HSE06": 8.4, "DD-r²SCAN": 8.5, "r²SCAN": 8.7}, "relaxation_volume_with_the_Fermi_level_at_the_conduction_band_Å3": {"HSE06": 7.1, "DD-r²SCAN": 7.2, "r²SCAN": 7.3}, "slopes_of_the_formation_energy": {"meV_per_%_of_biaxial_strain": {"(0 0 1)": {"HSE06": -108, "DD-r²SCAN": -112, "r²SCAN": -108}, "(0 1 0)": {"HSE06": -112, "DD-r²SCAN": -117, "r²SCAN": -113}, "(1 0 0)": {"HSE06": -104, "DD-r²SCAN": -108, "r²SCAN": -105}}, "meV_per_%_of_strain_under_uniaxial_stress": {"[1 1 0]": {"HSE06": -45, "DD-r²SCAN": -46, "r²SCAN": -45}, "[1 -1 0]": {"HSE06": -37, "DD-r²SCAN": -41, "r²SCAN": -37}, "[1 0 -1]": {"HSE06": -67, "DD-r²SCAN": -70, "r²SCAN": -67}, "[1 0 1], [0 1 -1]": {"HSE06": -19, "DD-r²SCAN": -20, "r²SCAN": -19}, "[0 1 1]": {"HSE06": -61, "DD-r²SCAN": -63, "r²SCAN": -61}}}}], "levels": [{"transition": "(+2/0)", "above_the_valence_band_eV": {"HSE06": 4.75, "DD-r²SCAN": 5.34, "r²SCAN": 3.94}, "growth_of_its_distance_from_the_valence_band_meV_per_GPa": {"HSE06": 5, "DD-r²SCAN": 5, "r²SCAN": 5}, "growth_of_its_distance_from_the_conduction_band_meV_per_GPa": {"HSE06": 3, "DD-r²SCAN": 3, "r²SCAN": 3}}, {"transition": "(0/-1)", "notes": ["In r²SCAN it lies outside the gap."], "above_the_valence_band_eV": {"HSE06": 5.52, "DD-r²SCAN": 6.14, "r²SCAN": 4.62}, "growth_of_its_distance_from_the_valence_band_meV_per_GPa": {"HSE06": 16, "DD-r²SCAN": 16, "r²SCAN": 15}, "growth_of_its_distance_from_the_conduction_band_meV_per_GPa": {"HSE06": -8, "DD-r²SCAN": -8, "r²SCAN": -7}}], "agreement_of_the_methods": "Each of the defect's volumes and slopes has 3 methods. Of the 32 that aren't close to zero, they agree on every sign, and their range is a median 8% of the largest size. They agree on the order of the charges' volumes.", "series_in_HSE06": {"hydrostatic_pressure": {"volume_change_%": [-1.5, 0.0, 1.5], "pressure_GPa": [2.83, 0.0, -2.64], "band_gap_eV": [5.734, 5.712, 5.69], "charge_+2": {"change_in_formation_energy_meV": [74, 0, -69], "the_same_at_the_conduction_band_meV": [117, 0, -113], "mean_distance_from_Zr_to_its_6_nearest_O_Å": [2.086, 2.093, 2.101]}, "charge_0": {"change_in_formation_energy_meV": [102, 0, -98], "mean_distance_from_Zr_to_its_5_nearest_O_Å": [2.113, 2.12, 2.127]}, "charge_-1": {"change_in_formation_energy_meV": [146, 0, -144], "mean_distance_from_Zr_to_its_5_nearest_O_Å": [2.135, 2.143, 2.149]}, "(+2/0)_above_the_valence_band_eV": [4.762, 4.748, 4.733], "(0/-1)_above_the_valence_band_eV": [5.564, 5.519, 5.473]}, "biaxial_strain_on_(0 0 1)_unless_another_is_named": {"strain_%": [-2.0, -1.0, 0.0, 1.0, 2.0], "stress_GPa": [-6.55, -3.17, 0.0, 2.97, 5.76], "volume_change_per_unit_strain": 1.13, "band_gap_eV": [5.673, 5.697, 5.712, 5.649, 5.582], "rise_of_the_valence_top_beyond_its_mean_slope_meV": [67, 31, 0, 46, 92], "charge_+2": {"plane": ["(0 0 1)", "(0 0 1)", null, "(0 1 0)", "(0 1 0)"], "change_in_formation_energy_meV": [242, 113, 0, 36, 75], "the_same_at_the_conduction_band_meV": [163, 82, 0, -90, -185], "mean_distance_from_Zr_to_its_6_nearest_O_Å": [2.082, 2.088, 2.093, 2.099, 2.104]}, "charge_0": {"plane": ["(0 0 1)", "(0 0 1)", null, "(0 1 0)", "(0 1 0)"], "change_in_formation_energy_meV": [147, 70, 0, -79, -150], "mean_distance_from_Zr_to_its_5_nearest_O_Å": [2.111, 2.115, 2.12, 2.126, 2.131]}, "charge_-1": {"plane": ["(1 0 0)", "(1 0 0)", null, "(0 1 0)", "(0 1 0)"], "change_in_formation_energy_meV": [147, 76, 0, -157, -310], "mean_distance_from_Zr_to_its_5_nearest_O_Å": [2.132, 2.137, 2.143, 2.148, 2.154]}, "(+2/0)_above_the_valence_band_eV": [4.701, 4.726, 4.748, 4.69, 4.635], "(0/-1)_above_the_valence_band_eV": [5.519, 5.525, 5.519, 5.442, 5.36]}, "uniaxial_stress_along_[1 1 0]_unless_another_is_named": {"strain_%": [-1.0, 0.0, 1.0], "stress_GPa": [-2.39, 0.0, 2.29], "volume_change_per_unit_strain": 0.43, "band_gap_eV": [5.704, 5.712, 5.688], "rise_of_the_valence_top_beyond_its_mean_slope_meV": [15, 0, 18], "charge_+2": {"direction": ["[1 1 0]", null, "[1 0 1]"], "change_in_formation_energy_meV": [48, 0, 14], "the_same_at_the_conduction_band_meV": [32, 0, -35], "mean_distance_from_Zr_to_its_6_nearest_O_Å": [2.091, 2.093, 2.096]}, "charge_0": {"direction": ["[1 0 1]", null, "[1 0 -1]"], "change_in_formation_energy_meV": [14, 0, -49], "mean_distance_from_Zr_to_its_5_nearest_O_Å": [2.117, 2.12, 2.121]}, "charge_-1": {"direction": ["[1 0 1]", null, "[1 0 -1]"], "change_in_formation_energy_meV": [3, 0, -84], "mean_distance_from_Zr_to_its_5_nearest_O_Å": [2.139, 2.143, 2.144]}, "(+2/0)_above_the_valence_band_eV": [4.73, 4.748, 4.716], "(0/-1)_above_the_valence_band_eV": [5.509, 5.519, 5.485]}}, "run_times": ["HSE06 relaxation and search for lower states of the perfect supercell, in the DFT code (160 atoms): 33 s on one H200.", "HSE06 relaxation and search for lower states, in the DFT code, 3 runs (160 atoms): 38 to 51 s each on one H100.", "HSE06 relaxations and searches for lower states under strain of the perfect supercell, in the DFT code, 7 runs (160 atoms): 60 to 115 s each on one H200.", "HSE06 relaxations and searches for lower states under strain, in the DFT code, 3 runs (160 atoms): 227 to 272 s each on one H100.", "DD-r²SCAN relaxation and search for lower states of the perfect supercell, in the DFT code (160 atoms): 51 s on one H200.", "DD-r²SCAN relaxation and search for lower states, in the DFT code, 3 runs (160 atoms): 51 to 78 s each on one H100.", "r²SCAN relaxation and search for lower states of the perfect supercell, in the DFT code (160 atoms): 311 s on 8 vCPUs (AMD EPYC).", "r²SCAN relaxation and search for lower states, in the DFT code, 3 runs (160 atoms): 402 to 1,157 s each on 8 vCPUs (AMD EPYC 9755)."]}